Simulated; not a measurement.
{"material": "R3c BiFeO₃(11-20) on P-4m2 AlInP₂(112) [zincblende (110)]", "family": "junctions of semiconductors and insulators", "design": {"substrate": "AlInP2", "film": "BiFeO3", "fit": 1}, "method": "One abrupt interface between two stoichiometric slabs in vacuum, at 0 K, with the film strained to the substrate. Indices are on the axes of each space group's standard setting. Each crystal was relaxed beforehand in r²SCAN+rVV10 in VASP. The learned potential PET-MAD ranked its faces and endings, and with D3 chose the arrangement, and but for magnetic metals and some other magnets set the film's thinning and inner displacements and each slab's far face, which DFT holds as they are. r²SCAN+rVV10 in our DFT code (PAW, 480 eV, dipole correction) relaxed up to 6 Å on each side of the interface, and the same atoms of each slab alone, for up to three pairs of endings. The values are those of the pair with the highest work of separation less the cost of its two cuts, which is the potential's less what the bare slabs gain in DFT. That pair's bare film is then compared, by its shape, with a table, made once beforehand, of the substrates that this library's calculations relaxed for the same cut of its face. Here the most like of them lies clearly above the lowest in a cell that tiles this one, of those with no more paired anions. So the film is also started from that lowest slab, strained to fit, and relaxed and run in the same way as the search's. It ends 0.10 J/m² lower, so the work of separation, the film's bare levels and the dipole are that film's. The field that carries the film's band edges to the interface in the joined cell is still fitted with the search's own film. Band edges are those of the unstrained bulk crystals in HSE06, plus any spin–orbit shift, lined up by the atoms' potentials in each slab's middle, and followed to the interface along any field there. The spin–orbit shifts of AlInP₂ are from r²SCAN in VASP.", "check_against_measurements": {"summary": "The valence offsets were compared with published measurements on 103 pairs, whatever face was measured, and the conduction offsets on 40, many of them derived from measured gaps. They were 0.91 and 0.93 eV off (root mean square). Half of the valence offsets were within 0.38 eV, but 19 missed by over 1 eV, and the worst by 3.9 eV. Sorted afterwards, those with a face that is said to be made neutral by a partly filled plane, or with a warning of a field, did no better than predicting no change, and those with a gap of over 6 eV were about 1.2 eV off. The work and the dipole are unchecked. About a fifth of the library was added after this comparison: most of its magnets, ordered alloys and semimetals, every crystal of over 24 atoms, and those with Pr, Nd or a noble gas.", "properties": {"valence offset": {"bar": "missed, with a mean error in a change of 0.92 eV, against a bar of 0.35 and 1.76 for predicting no change", "least_change_taken_as_resolved": "0.95 eV"}, "conduction offset": {"bar": "missed, with a mean error in a change of 0.70 eV, against a bar of 0.35 and 1.42 for predicting no change", "least_change_taken_as_resolved": "0.95 eV"}}}, "known_limit": "Our DFT code often warns that a k-mesh, which is shifted off Γ, lacks the crystal's symmetry. For 107 bulk crystals with that warning, the HSE06 gaps were within 0.1 eV of VASP's. Its effect on the slabs is untested.", "warnings": ["HSE06 can miss a magnet's gap by over 1 eV. It makes those of iron(III)'s and chromium(III)'s oxides too wide, and those of manganese(II)'s compounds too narrow.", "AlInP₂ is a small ordered cell, which stands for a crystal whose mixed atoms are usually disordered. Its gap and band edges may differ from a random one's by a few tenths of an eV.", "Nothing tests how far the two crystals would react in time, or whether this interface could be grown. Other faces, endings or oxygen contents can give very different values."], "caution": "Some of these results are doubtful; see the notes after them.", "substrate": {"formula": "AlInP2", "space_group": "P-4m2", "lattice_lengths_A": [4.0, 4.0, 5.688], "face": "(112)", "cells_in_the_ending": 1, "outer_planes_before_relaxing": "AlInP₂, AlInP₂ at 2.1 Å", "on_the_relaxed_bare_face": "each element's outermost atom lies at a depth of 0.0 Å for P, 0.7 Å for In and 0.7 Å for Al", "hse06_gap_eV": 2.19, "r2scan_rvv10_gap_without_spin_orbit_coupling_eV": 1.84, "spin_orbit_coupling_included": true, "bare_ionisation_energy_eV": 5.84, "bare_electron_affinity_eV": 3.65}, "film": {"formula": "BiFeO3", "space_group": "R3c", "lattice_lengths_A": [5.558, 5.558, 13.717], "face": "(11-20)", "cells_in_the_ending": 1, "outer_planes_before_relaxing": "O, O at 0.4 Å, O at 1.1 Å, Bi₂Fe₂ at 1.5 Å (the cut goes through a plane of O₃, and leaves it partly filled, with O)", "on_the_relaxed_bare_face": "each element's outermost atom lies at a depth of 0.0 Å for O, 0.7 Å for Bi and 1.2 Å for Fe", "space_group_note": "The group is that without the spins. The cell was relaxed in a magnetic order of lower symmetry.", "note": "The lattice lengths are the unstrained crystal's, and the bare levels the strained film's.", "hse06_gap_eV": 3.37, "r2scan_rvv10_gap_without_spin_orbit_coupling_eV": 1.89, "spin_orbit_coupling_included": false, "bare_ionisation_energy_eV": 6.3, "bare_electron_affinity_eV": 2.92}, "fit": "1 cell of BiFeO₃(11-20) on 1 of AlInP₂(112), with [1-10-1] along [1-10], in 45.4 Å² and 106 atoms; the film is strained by +2.0% and +1.1% in the plane and −1.3% along its normal", "values": {"valence_offset_eV": -1.43, "conduction_offset_eV": -0.24, "work_of_separation_J_per_m2": 1.67, "shortest_distance_across_A": 1.76, "interface_dipole_eV": -0.97, "alignment": "staggered (type II), with the lower conduction edge in BiFeO₃ and the higher valence edge in AlInP₂"}, "standard_errors": {}, "definitions": {"valence_offset_eV": "The film's valence edge less the substrate's.", "conduction_offset_eV": "The film's conduction edge less the substrate's.", "work_of_separation_J_per_m2": "The energy to part the interface into two relaxed slabs, with the film still strained.", "shortest_distance_across_A": "The shortest distance between an atom of the substrate and one of the film.", "interface_dipole_eV": "How far joining raises the film's levels against the substrate's, from where a common vacuum level puts them."}, "search": ["the learned potential PET-MAD, with D3's dispersion, relaxed 96 placings of 3 pairs of endings, and has a work of separation of 1.73 J/m² for this one, against its own bare slabs", "AlInP₂ ends, before relaxing and in one cell of its face, in AlInP₂, AlInP₂ at 2.1 Å", "BiFeO₃ ends, before relaxing and in one cell of its face, in O, O at 0.4 Å, O at 1.1 Å, Bi₂Fe₂ at 1.5 Å (the cut goes through a plane of O₃, and leaves it partly filled, with O)", "AlInP₂'s indices are on its ordered cell's axes, and its (112) is the (110) face of its parent zincblende", "the potential has no spin, and was given Ga in place of Fe"], "other_endings": ["with BiFeO₃ ending in O, O at 0.4 Å, O at 1.3 Å, Bi₂Fe₂ at 1.7 Å (the cut goes through a plane of O₂, and leaves it partly filled, with O), the search's own cells rank 0.05 J/m² behind in the same DFT, and that pair was taken no further", "with BiFeO₃ ending in O₂, O at 0.9 Å, Bi₂Fe₂ at 1.3 Å, O at 1.7 Å (the cut goes through a plane of O₃, and leaves it partly filled, with O₂), the search's own cells rank 0.44 J/m² behind in the same DFT, and that pair was taken no further"], "bonding": "shortest distance across 1.76 Å (O–Al, the film's atom first); contacts within 1.17 times their covalent radii and 0.7 Å of both atoms' shortest: O–Al 4.4 per nm² at 1.76–1.77 Å, O–In 4.4 per nm² at 2.15–2.27 Å, Bi–P 4.4 per nm² at 2.64–2.70 Å", "magnetism": ["bulk BiFeO₃ is antiferromagnetic, with 4.0 µB on Fe, which came lowest from 6 collinear starts in VASP's r²SCAN before it was relaxed, by 89 meV for each magnetic atom; longer and non-collinear orders weren't tried, and the real crystal's may differ", "in our DFT code's spheres, which differ from VASP's, its magnetic atoms nearest the interface have 3.6 to 3.7 µB on Fe, against 3.5 to 3.6 µB on Fe at the bare face; inside the slab they have 3.7 µB on Fe", "BiFeO₃'s cells are counted as magnetic ones, and its slab's moments needn't cancel", "BiFeO₃'s edges leave out spin–orbit coupling", "with spins started as in the bulk, the joined cell has 0.0 µB, and its parts 0.0"], "moments_of_the_structures_atoms_bohr_magnetons": [-0.0, 0.0, -0.0, 0.0, -0.0, -0.0, 0.0, -0.0, 0.0, -0.0, 0.0, 0.0, -0.0, 0.0, 0.0, -0.0, -0.0, 0.0, -0.0, 0.0, -0.0, 0.0, 0.0, 0.0, 0.0, 0.0, 0.0, 0.0, 0.0, 0.01, -0.0, 0.0, 0.0, 0.0, -0.0, 0.01, -0.19, 0.1, -0.07, 0.0, -0.0, 3.61, -3.5, 0.12, -0.01, 0.07, 0.03, -0.06, -0.09, -0.0, 0.0, 3.69, -3.7, 0.07, 0.05, 0.05, -0.08, -0.06, -0.07, -0.0, 0.0, 3.73, -3.73, 0.08, 0.07, 0.07, -0.06, -0.07, -0.07, -0.0, 0.0, 3.74, -3.74, 0.07, 0.07, 0.06, -0.06, -0.07, -0.07, -0.0, 0.0, 3.72, -3.74, 0.07, 0.08, 0.09, -0.07, -0.05, -0.05, -0.0, 0.0, 3.71, -3.69, 0.08, 0.05, -0.05, -0.09, 0.03, -0.1, 0.0, -0.0, 3.67, -3.59, 0.08, -0.15, 0.09], "structure": {"cell_A": [[5.656, 0.0, 0.0], [0.0, 8.022, 0.0], [0.0, 0.0, 50.4]], "symbols": "P In Al P P In Al P P In Al P P In Al P P In Al P P In Al P P In Al P P In Al P P In Al P O O O Bi Bi Fe Fe O O O O O O Bi Bi Fe Fe O O O O O O Bi Bi Fe Fe O O O O O O Bi Bi Fe Fe O O O O O O Bi Bi Fe Fe O O O O O O Bi Bi Fe Fe O O O O O O Bi Bi Fe Fe O O O", "substrate_atoms": 36, "positions_from_the_learned_potential_A": [[4.18, 5.84, 7.05], [5.26, 7.99, 7.73], [5.23, 3.91, 7.78], [3.98, 2.04, 7.21], [1.39, 3.85, 9.25], [2.83, 5.94, 9.23], [2.82, 1.95, 9.28], [1.42, 0.02, 9.45], [4.22, 1.86, 11.23], [5.63, 3.96, 11.37], [5.64, 7.96, 11.36], [4.2, 6.05, 11.4], [1.41, 7.88, 13.25], [2.83, 1.95, 13.34], [2.83, 5.96, 13.34], [1.41, 4.05, 13.43], [4.24, 5.88, 15.26], [5.66, 7.98, 15.35], [-0.0, 3.97, 15.35], [4.24, 2.05, 15.44], [1.41, 3.89, 17.26], [2.83, 5.98, 17.35], [2.83, 1.97, 17.35], [1.41, 0.06, 17.44], [4.19, 1.85, 19.29], [5.61, 3.93, 19.33], [5.64, 8.02, 19.33], [4.27, 6.09, 19.46], [1.39, 7.97, 21.24], [2.92, 1.99, 21.51], [2.77, 6.06, 21.31], [1.52, 4.08, 21.26], [3.65, 6.04, 23.47], [0.11, 7.39, 23.3], [0.6, 3.77, 23.37], [4.58, 2.05, 23.45], [1.26, 6.24, 43.35], [2.07, 1.52, 43.01], [0.71, 3.62, 42.33], [2.95, 3.34, 42.12], [2.62, 7.49, 42.38], [0.59, 1.78, 41.73], [0.6, 5.41, 41.86], [0.75, 7.96, 41.4], [2.29, 5.46, 40.91], [4.64, 2.17, 40.81], [1.99, 2.31, 40.45], [5.08, 5.66, 40.45], [3.57, 7.77, 39.6], [0.13, 7.51, 39.24], [0.12, 3.6, 39.16], [3.28, 5.71, 39.31], [3.35, 1.63, 39.28], [3.6, 3.83, 38.86], [5.09, 1.68, 38.17], [1.87, 6.09, 38.02], [4.69, 6.09, 37.8], [2.28, 1.64, 37.67], [0.75, 3.76, 36.91], [3.0, 3.45, 36.56], [3.0, 7.45, 36.55], [0.48, 1.65, 36.54], [0.48, 5.66, 36.57], [0.74, 7.77, 36.19], [2.28, 5.65, 35.44], [4.69, 2.08, 35.3], [1.86, 2.08, 35.06], [5.11, 5.65, 34.93], [3.57, 7.77, 34.17], [0.17, 7.46, 33.82], [0.17, 3.44, 33.81], [3.31, 5.66, 33.8], [3.31, 1.65, 33.83], [3.57, 3.76, 33.45], [5.11, 1.64, 32.69], [1.86, 6.09, 32.56], [4.69, 6.09, 32.32], [2.28, 1.64, 32.19], [0.75, 3.76, 31.43], [3.0, 3.45, 31.08], [3.0, 7.45, 31.06], [0.48, 1.65, 31.05], [0.48, 5.66, 31.08], [0.74, 7.77, 30.71], [2.28, 5.65, 29.95], [4.72, 2.01, 29.83], [1.89, 2.03, 29.61], [5.08, 5.68, 29.47], [3.58, 7.79, 28.63], [0.14, 7.6, 28.41], [0.15, 3.47, 28.46], [3.36, 5.64, 28.35], [3.31, 1.72, 28.34], [3.63, 3.75, 28.18], [5.15, 1.53, 27.27], [2.06, 6.02, 26.9], [4.75, 6.21, 26.85], [2.38, 1.79, 26.69], [0.15, 3.69, 26.17], [3.37, 3.51, 25.27], [3.1, 7.57, 25.63], [0.7, 1.8, 25.76], [0.53, 5.49, 25.93], [0.9, 7.97, 25.2], [0.83, 5.36, 24.13], [1.62, 2.61, 24.25]], "relaxed_positions_A": [[4.18, 5.84, 7.05], [5.26, 7.99, 7.73], [5.23, 3.91, 7.78], [3.98, 2.04, 7.21], [1.39, 3.85, 9.25], [2.83, 5.94, 9.23], [2.82, 1.95, 9.28], [1.42, 0.02, 9.45], [4.22, 1.86, 11.23], [5.63, 3.96, 11.37], [5.64, 7.96, 11.36], [4.2, 6.05, 11.4], [1.41, 7.88, 13.25], [2.83, 1.95, 13.34], [2.83, 5.96, 13.34], [1.41, 4.05, 13.43], [4.24, 5.88, 15.26], [5.66, 7.98, 15.35], [0.0, 3.97, 15.35], [4.24, 2.05, 15.44], [1.41, 3.89, 17.26], [2.83, 5.98, 17.35], [2.83, 1.97, 17.35], [1.41, 0.06, 17.44], [4.2, 1.84, 19.29], [5.6, 3.93, 19.3], [5.65, 8.01, 19.33], [4.28, 6.08, 19.46], [1.4, 7.96, 21.25], [2.94, 1.97, 21.51], [2.77, 6.05, 21.3], [1.54, 4.05, 21.22], [3.62, 6.03, 23.51], [0.11, 7.33, 23.29], [0.62, 3.73, 23.33], [4.59, 2.03, 23.47], [1.27, 6.23, 43.4], [2.07, 1.52, 43.06], [0.71, 3.61, 42.39], [2.95, 3.34, 42.18], [2.62, 7.49, 42.43], [0.6, 1.77, 41.78], [0.61, 5.41, 41.92], [0.75, 7.96, 41.46], [2.29, 5.45, 40.96], [4.64, 2.16, 40.86], [2.0, 2.31, 40.51], [5.09, 5.66, 40.5], [3.57, 7.76, 39.65], [0.13, 7.5, 39.3], [0.12, 3.59, 39.21], [3.28, 5.71, 39.37], [3.35, 1.63, 39.34], [3.61, 3.82, 38.91], [5.09, 1.67, 38.22], [1.87, 6.08, 38.08], [4.7, 6.08, 37.86], [2.28, 1.64, 37.72], [0.75, 3.76, 36.97], [3.0, 3.44, 36.62], [3.0, 7.45, 36.6], [0.48, 1.64, 36.59], [0.48, 5.66, 36.62], [0.75, 7.77, 36.25], [2.28, 5.65, 35.49], [4.7, 2.07, 35.36], [1.87, 2.07, 35.12], [5.11, 5.65, 34.98], [3.58, 7.77, 34.22], [0.17, 7.45, 33.87], [0.17, 3.44, 33.86], [3.31, 5.66, 33.85], [3.31, 1.65, 33.88], [3.58, 3.75, 33.51], [5.11, 1.64, 32.75], [1.87, 6.08, 32.62], [4.7, 6.08, 32.37], [2.28, 1.64, 32.24], [0.75, 3.76, 31.48], [3.0, 3.44, 31.13], [3.0, 7.45, 31.12], [0.48, 1.64, 31.11], [0.48, 5.66, 31.14], [0.75, 7.77, 30.76], [2.28, 5.65, 30.0], [4.71, 2.05, 29.9], [1.89, 2.07, 29.64], [5.1, 5.65, 29.48], [3.59, 7.79, 28.75], [0.11, 7.59, 28.43], [0.14, 3.46, 28.46], [3.35, 5.64, 28.38], [3.29, 1.73, 28.35], [3.63, 3.76, 28.17], [5.14, 1.53, 27.3], [2.06, 6.04, 26.92], [4.74, 6.27, 26.86], [2.31, 1.77, 26.72], [0.16, 3.72, 26.16], [3.38, 3.57, 25.25], [3.09, 7.59, 25.65], [0.68, 1.79, 25.74], [0.54, 5.54, 25.9], [0.9, 7.91, 25.2], [0.82, 5.33, 24.07], [1.67, 2.65, 24.24]], "largest_force_eV_per_A": 0.07}, "notes_on_the_results": {"warnings": ["BiFeO₃'s bare levels, and so the dipole, are those of its partly filled plane, and may be far from a real surface's. So may the line-up, where the crystals hardly bond.", "The joined cell has rearranged, moving an atom of O in BiFeO₃ by 1.6 Å, and another search could end elsewhere.", "The crystals have begun to react or mix, and the values include that. These atoms have lost at least half of their shortest bonds to their own crystal, and are bonded to the other: 1 O of BiFeO₃ (from Bi to Al).", "Alone, the slab of BiFeO₃ has rearranged, moving an atom of O by 2.6 Å. Its bare levels are that slab's, and the work is measured against it.", "The joined cell is the search's own, and wasn't started again from the lower bare film, so it may not be the lowest. A lower one would have a higher work, and could have another line-up and dipole.", "The comparison with measurements had each search's own bare slabs and joined cell, so it doesn't test a work that is found this way."]}, "run_times": ["structure search with the learned potential PET-MAD and D3 (106 atoms): 645 s on 16 vCPUs (AMD EPYC).", "r²SCAN+rVV10 potentials and edges of a bulk crystal in our DFT code, 2 runs (4 to 10 atoms): 5 to 40 s each on 16 vCPUs (AMD EPYC).", "HSE06 band edges of a bulk crystal in our DFT code, 2 runs (4 to 10 atoms): 7 to 28 s each on 16 vCPUs (AMD EPYC).", "r²SCAN+rVV10 relaxation of a slab in our DFT code, 7 runs (36 to 106 atoms): 31 to 466 s each on 16 vCPUs (AMD EPYC, Intel Xeon).", "r²SCAN+rVV10 single point of a slab in our DFT code, 7 runs (36 to 106 atoms): 16 to 244 s each on 16 vCPUs (AMD EPYC, Intel Xeon).", "r²SCAN+rVV10 relaxation of the film that starts from the table's slab in our DFT code (70 atoms): 285 s on 16 vCPUs (Intel Xeon).", "r²SCAN+rVV10 single point of the film that starts from the table's slab in our DFT code (70 atoms): 185 s on 16 vCPUs (Intel Xeon).", "HSE06 band edges of AlInP₂, at listed points and over the zone, in our DFT code (4 atoms): 9 s on 16 vCPUs (AMD EPYC).", "HSE06 band edges of BiFeO₃, at listed points and over the zone, in our DFT code (10 atoms): 37 s on 16 vCPUs (Intel Xeon)."]}